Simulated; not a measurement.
{"formula": "CaP15", "space_group": "P-1", "property": "relaxed structure and formation energy", "method": {"name": "r²SCAN+rVV10", "program": "dft", "known_error": "On layered crystals in our tests, it missed measured formation enthalpies by 0.08 eV per atom and volumes by 1.9% on average. Its competing phases and elements may have used any of our builds. Put on one zero, their energies agreed within 0.13 meV per atom in nine of ten, but about one magnetic run in fifty ended in another state."}, "notes": ["A learned potential took the relaxation's first steps, and DFT finished it. No distortion of lower symmetry was looked for, except any that an order of spins or orbitals brings, so the crystal may be unstable against one.", "The hull is built from a list of measured and predicted phases of these elements, in the same method. Most of those were relaxed by a learned potential and then loosely by DFT, which in a few left the potential's cell as it was.", "The states at the Fermi level are averaged over about 0.1 eV.", "A label such as P1 counts that element's sites, in the structure's order.", "The formation energy is relative to fcc Ca and black P (measured enthalpies usually start from red P or else from white P, which lies higher).", "Our list of phases has no other structure of this formula, so none was compared."], "structure": {"cell": {"a": 6.789, "b": 9.123, "c": 11.32, "alpha": 93.41, "beta": 101.02, "gamma": 106.61}, "sites": [["Ca", "2i", 0.1983, 0.2183, 0.4878], ["P", "2i", 0.027, 0.8954, 0.1589], ["P", "2i", 0.0038, 0.3452, 0.9064], ["P", "2i", 0.0544, 0.4482, 0.3406], ["P", "2i", 0.0801, 0.7561, 0.7945], ["P", "2i", 0.1246, 0.9094, 0.3555], ["P", "2i", 0.2429, 0.5918, 0.2295], ["P", "2i", 0.2538, 0.4815, 0.6654], ["P", "2i", 0.2584, 0.8595, 0.6633], ["P", "2i", 0.3177, 0.9854, 0.0913], ["P", "2i", 0.3089, 0.4556, 0.8646], ["P", "2i", 0.3375, 0.6906, 0.9369], ["P", "2i", 0.3761, 0.2333, 0.1337], ["P", "2i", 0.3808, 0.8082, 0.3568], ["P", "2i", 0.4379, 0.0797, 0.7733], ["P", "2i", 0.4815, 0.705, 0.6658]], "relaxed_in": "r²SCAN+rVV10", "before_relaxation": {"source": "a guess, made by putting other elements into another crystal's structure, and relaxing or resizing it with learned potentials", "space_group": "P-1", "cell": {"a": 6.849, "b": 9.217, "c": 12.062, "alpha": 92.97, "beta": 101.67, "gamma": 106.82}, "sites": [["Ca", "2i", 0.1975, 0.2176, 0.4907], ["P", "2i", 0.0113, 0.8974, 0.1766], ["P", "2i", 0.0151, 0.3387, 0.8857], ["P", "2i", 0.0339, 0.4502, 0.3439], ["P", "2i", 0.1043, 0.7529, 0.7848], ["P", "2i", 0.1098, 0.9132, 0.3621], ["P", "2i", 0.2253, 0.6011, 0.2461], ["P", "2i", 0.2563, 0.4789, 0.6633], ["P", "2i", 0.2747, 0.8563, 0.6578], ["P", "2i", 0.2982, 0.9862, 0.1131], ["P", "2i", 0.3186, 0.4545, 0.8492], ["P", "2i", 0.3498, 0.689, 0.9153], ["P", "2i", 0.3653, 0.2337, 0.1501], ["P", "2i", 0.3655, 0.8143, 0.3657], ["P", "2i", 0.4595, 0.0754, 0.7584], ["P", "2i", 0.4908, 0.7112, 0.6639]]}}, "values": {"formation_energy_eV_per_atom": -0.161, "energy_above_hull_meV_per_atom": 39, "cohesive_energy_eV_per_atom": 3.62, "band_gap_eV": 0.0, "states_at_fermi_level_per_eV_per_atom": 0.29, "unenhanced_sommerfeld_coefficient_mJ_per_K2_per_mol_of_atoms": 0.68, "density_g_per_cm3": 2.56, "volume_Å3_per_atom": 20.46, "magnetic_order": "none", "dimensions_of_bonding": 2, "is_polar": false, "nearest_neighbours_Å": {"P–P": 2.18, "Ca–P": 2.93}, "neighbours": {"Ca": "7 P at 2.93 to 3.14 Å [1 more P at 3.45 Å]", "P1, P2, P9, P10, P12 and P14": "3 P at 2.18 to 2.27 Å", "P3, P7, P8 and P15": "3 P at 2.18 to 2.35 Å and 1 Ca at 2.93 to 3.10 Å", "P4, P6 and P11": "3 P at 2.18 to 2.38 Å", "P5": "2 P at 2.18 and 2.19 Å (97° apart) and 2 Ca at 2.97 and 3.10 Å", "P13": "3 P (1 at 2.19, 1 at 2.21 and 1 at 2.22 Å) and 1 Ca at 3.14 Å"}, "lowest_mixture_of_other_formulas": [{"formula": "CaP7", "space_group": "P2_1/c", "share_of_atoms": 0.5, "formation_energy_eV_per_atom": -0.4, "structure_is_by_analogy": true}, {"formula": "P", "share_of_atoms": 0.5}], "energy_above_that_mixture_meV_per_atom": 39}, "notes_on_the_results": {"notes": ["Through its 7 P, Ca shares an edge with 1 Ca.", "The strongest bonds, judged by their lengths, form layers, and the shortest contact between those is P–P at 3.14 Å.", "The relaxed crystal is itself among the listed phases, one built by analogy with a form of AgP₁₅.", "No moments survive from a start with parallel spins.", "Its Fermi level lies about 0.7 eV above a gap of about 0.7 eV, with 2 electrons between them for every 32 atoms."]}, "run_times": {"relaxation_and_ground_state": ["The learned potential PET-MAD, first guess at the structure, which DFT may not use (32 atoms): 14 s on 4 vCPUs (AMD EPYC).", "r²SCAN+rVV10 single point, 3 runs (32 atoms): from 12 s (60 k-points, light settings) to 24 s (60 k-points, spin-polarised, light settings) on 16 vCPUs (AMD EPYC), summing to 53 s.", "r²SCAN+rVV10 relaxation, 3 runs (32 atoms): from 38 s (160 k-points, 2 steps) to 68 s (72 k-points, 12 steps) on 16 vCPUs (AMD EPYC), summing to 2.5 min.", "r²SCAN+rVV10 single point with band energies (32 atoms, 72 k-points, bands at 214 k-points): 56 s on 16 vCPUs (AMD EPYC).", "Together these used 70 vCPU-minutes."]}}